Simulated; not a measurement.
{"property": "ideal shear strength", "host": "CoAl", "host_structure": "B2", "load": "shear on (1 2 3) along [1 1 -1]", "series": ["Ideal strengths of B2 CoAl", "The ideal strength of B2 crystals in shear on (1 2 3) along [1 1 -1]"], "definition": "The crystal's (1 2 3) planes, whose normal is z, are sheared evenly towards [1 1 -1], which is x, with its atoms and the other five stresses relaxed. The ideal strength is the first peak of the true stress against the engineering strain, along a path that keeps the cell's periodicity and the symmetry that the load leaves. It is an upper bound for a crystal with no defects, and real ones usually fail far below it.", "method": "r²SCAN, PBEsol and RPBE each relaxed the crystal and followed its own path, in VASP 6.6.1 (a patched build), in a cell of 2 atoms with 6,750 k-points and Methfessel–Paxton smearing of 0.2 eV. All values are from plane waves to 600 eV and the PAW datasets Co_sv_GW and Al. Stresses were corrected for the basis's Pulay stress. An optimiser of ours relaxed whatever the load's symmetry leaves free, until what was left should change the stress by about 1% or 0.02 GPa, though a point, even the peak, can be some 6% high where the crystal is about to give way. The highest point was then nudged, within that symmetry, and relaxed again more tightly. A fall of under 2% or 0.12 GPa isn't counted as a peak. The peak is the highest calculated point, so its strain can be off by half a step, and its stress can be about 2% low. The runs had no spin. r²SCAN's path was tested near its highest stress, and further back if it was unstable there. The test took the phonons by finite displacements (Phonopy), at the 8 wavevectors of a supercell of 16 atoms with 405 k-points, and long waves in every direction from the elastic constants under that stress. It misses instabilities at other wavevectors, and any that has healed by that strain. Wavevectors are in the conventional cell's reciprocal vectors. There is no spin–orbit coupling, zero-point motion or temperature.", "known_errors": "On the cases calculated so far, the main method missed its check against published measurements, most of them taken from abstracts or at second hand: a crystal's lowest limit in shear differed from the stress at an indenter's first pop-in by 38% (1.9 GPa) at the median of 22 crystals, and was the higher in 12, and the order was right in 83% of the pairs whose measurements differ by over 30%. In a sample of cases, a finer k-mesh with less smearing moved most peaks by under 1%, but several metals' by up to 7%. Where a curve pauses, the mesh can also decide whether that pause counts as the first peak, and so change the value severalfold. Single points in a second code, our DFT code, on the same structures gave most peak stresses within 2%, and all over 1 GPa within 6%. A metal's first slope is less certain than its peak. ", "doubts": ["Some of these results are doubtful; see the notes after them."], "peak_stress_GPa": {"r2SCAN": 20.5, "PBEsol": 17.2, "RPBE": 15.3}, "agreement": "The methods span 5.2 GPa, or 29% of their mean size.", "strain_at_the_peak_percent": {"r2SCAN": 24.5, "PBEsol": 24.5, "RPBE": 24.5}, "how_the_path_ends": {"r2SCAN, PBEsol and RPBE": "The stress passes through a smooth peak."}, "earlier_instability": "In r²SCAN no tested phonon or long wave is clearly unstable at a strain of 21.0%, where the stress is 98% of its highest.", "peak_stress_over_modulus_under_this_load_r2SCAN": 0.165, "unstrained_crystal": {"space_group": "Pm-3m (221)", "conventional_cell_to_which_the_indices_refer": {"r2SCAN": {"a_ang": 2.82}, "PBEsol": {"a_ang": 2.824}, "RPBE": {"a_ang": 2.873}}, "modulus_under_this_load_from_the_elastic_constants_r2SCAN_GPa": 125, "the_same_from_a_parabola_through_the_path's_first_three_points_r2SCAN_GPa": 128, "structure_r2SCAN": {"cell_ang": [[1.628, -2.175, 0.754], [1.628, 1.74, 1.507], [-1.628, -0.435, 2.261]], "atoms_ang": ["Co 0.000 0.000 0.000", "Al 0.814 -0.435 2.261"]}}, "path_r2SCAN": {"columns": ["strain_percent", "stress_GPa", "energy_meV_per_atom", "volume_change_percent", "strain_along_z_percent", "the_Co–Co_bond_that_stretches_most_ang"], "rows": ["0.0 | 0.0 | 0.0 | 0.0 | 0.0 | 2.82", "1.4 | 1.8 | 0.9 | 0.0 | -0.1 | 2.834", "3.5 | 4.56 | 5.5 | 0.1 | -0.1 | 2.858", "7.0 | 8.9 | 22.1 | 0.3 | 0.0 | 2.906", "10.5 | 12.7 | 48.7 | 0.7 | 0.3 | 2.961", "14.0 | 16.1 | 84.0 | 1.2 | 0.8 | 3.02", "17.5 | 18.6 | 126.3 | 1.9 | 1.5 | 3.085", "21.0 | 20.1 | 173.0 | 2.5 | 2.3 | 3.155", "24.5 | 20.5 | 221.7 | 3.2 | 3.1 | 3.23", "26.2 | 20.3 | 245.9 | 3.6 | 3.6 | 3.27", "28.0 | 19.6 | 269.2 | 3.9 | 4.0 | 3.312"]}, "tests_of_stability_r2SCAN": {"columns": ["strain_percent", "lowest_phonon", "stiffness_of_the_softest_long_wave_GPa"], "rows": ["21.0 | 2.50 THz at q = (0, 0.5, 0.5) | 13.9"]}, "path_PBEsol_strain_percent_and_stress_GPa": "0.0 0.0; 1.4 1.48; 3.5 3.83; 7.0 7.43; 10.5 10.7; 14.0 13.6; 17.5 15.8; 21.0 16.9; 24.5 17.2; 28.0 17.1; 31.5 16.1", "path_RPBE_strain_percent_and_stress_GPa": "0.0 0.0; 1.4 1.29; 3.5 3.35; 7.0 6.54; 10.5 9.44; 14.0 12.0; 17.5 14.0; 21.0 15.0; 24.5 15.3; 28.0 15.2; 31.5 14.3", "at_the_highest_stress_r2SCAN": {"space_group": "P-1 (2)", "stresses_xx_yy_zz_yz_xz_xy_GPa_tension_positive": [-0.03, -0.01, -0.02, -0.02, 20.5, 0.0], "bonds_in_the_cell_with_their_lengths_unstrained_and_here_ang": ["1 Co–Co: 2.82 to 3.23", "1 Al–Al: 2.82 to 3.23", "2 Co–Al: 2.44 to 2.70", "2 Co–Al: 2.44 to 2.44", "2 Co–Al: 2.44 to 2.43", "2 Co–Al: 2.44 to 2.42", "1 Co–Co: 2.82 to 2.78", "1 Al–Al: 2.82 to 2.78", "1 Co–Co: 2.82 to 2.60", "1 Al–Al: 2.82 to 2.60"], "structure": {"cell_ang": [[1.586, -2.152, 0.777], [2.159, 1.832, 1.554], [-1.107, -0.32, 2.331]], "atoms_ang": ["Co 0.000 0.000 0.000", "Al 1.320 -0.320 2.331"]}}, "notes_on_the_results": {"doubts": ["At the highest stress, r²SCAN has a state with moments of up to 0.38 μB that is 9.6 meV an atom lower. On the same structure its stress is about 22.2 GPa, against 20.5 without spin.", "That order isn't included."]}, "run_times": ["r²SCAN relaxation of the crystal, in VASP (2 atoms): 185 s on 16 vCPUs (Intel Xeon).", "r²SCAN relaxations along the path, in VASP, 3 runs (2 atoms): 1,213 to 1,488 s each on 16 vCPUs (AMD EPYC, Intel Xeon).", "r²SCAN single point at the peak, and a trial of moments, in VASP (2 atoms): 1,074 s on 16 vCPUs (AMD EPYC).", "r²SCAN phonons and stiffness of the unstrained crystal, in VASP (32 atoms): 1,684 s on 32 vCPUs (AMD EPYC).", "r²SCAN phonons and stiffness of the strained crystal, in VASP (16 atoms): 6,688 s on 32 vCPUs (Intel Xeon).", "PBEsol relaxation of the crystal, in VASP (2 atoms): 27 s on 16 vCPUs (Intel Xeon).", "PBEsol relaxations along the path, in VASP, 2 runs (2 atoms): 673 to 1,385 s each on 16 vCPUs (AMD EPYC).", "RPBE relaxation of the crystal, in VASP (2 atoms): 32 s on 16 vCPUs (Intel Xeon).", "RPBE relaxations along the path, in VASP, 2 runs (2 atoms): 597 to 1,321 s each on 16 vCPUs (AMD EPYC, Intel Xeon)."]}